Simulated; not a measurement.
{"formula": "CoTa2S5", "space_group": "Cmcm", "property": "Bader charges", "method": {"name": "r²SCAN+rVV10, with Bader's analysis of the density", "program": "our DFT code", "known_error": "In our tests on over 100 crystals, our DFT code's and VASP's mean charges of an element differed by 0.01 e in the median, and by about 0.3 e at most, in perchlorates, where our DFT code's match a calculation with all the electrons."}, "notes": ["Sites are numbered by element in the order of the structure's list, and are given only where an element's atoms differ by 0.05 e or more.", "A Bader charge is not an oxidation state: in a salt it's usually smaller, and in an alloy it also counts how the atoms share the space.", "Our own script averages the atoms' charges, and gives any maximum of the density on a bond between two like atoms of a non-metal or metalloid to those atoms.", "Electrons between the atoms, as in an electride, count as an atom's unless the density has a maximum there.", "The values leave out spin–orbit coupling.", "The remaining notes are on the crystal's structure and ground state.", "r²SCAN+rVV10 can give a metal moments that are too large, or that the real one lacks, and can choose the wrong order."], "caution": "The crystal's structure or ground state is in some doubt; see the notes after the results.", "values": {"mean_charges_e": {"Co": 0.38, "Ta": 2.03, "S": -0.89}, "charges_of_unlike_sites_e": {"S1": -0.85, "S2": -0.83, "S3": -0.96}, "mean_basin_volumes_Å3": {"Co": 11.2, "Ta": 11.8, "S": 24.4}}, "structure": {"cell": {"a": 3.359, "b": 12.354, "c": 15.127}, "sites": [["Co", "4c", 0, 0.1943, 0.25], ["Ta", "8f", 0, 0.2797, 0.6078], ["S", "4c", 0, 0.8171, 0.25], ["S", "8f", 0, 0.0825, 0.1354], ["S", "8f", 0, 0.3505, 0.05]], "relaxed_in": "r²SCAN+rVV10", "starting_structure": "a guess, made by putting other elements into another crystal's structure, and relaxing or resizing it with learned potentials"}, "ground_state": {"method": "r²SCAN+rVV10", "program": "our DFT code", "energy_above_hull_meV_per_atom": 38, "magnetic_order": "antiferromagnetic"}, "notes_on_the_results": {"notes": ["The remaining notes are on the crystal's structure and ground state.", "The ground state's bands, in r²SCAN+rVV10, touch or overlap only slightly, and that functional can close a real gap."]}, "run_times": {"this_property": ["Our DFT code, r²SCAN+rVV10 single point with Bader charges (16 atoms, 300 k-points, spin-polarised): 2.2 min on 16 vCPUs (AMD EPYC)."]}}